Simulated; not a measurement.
{"series": "Wet etching by NH₂O⁻, with 3 further water molecules: SiH₂(OH) bound to a dopant", "what_changes": "the group that leaves", "about": "These values are gathered from the members' own records, and the series may have further members that aren't given here. A pair of members is compared in the methods that have both. The methods disagree on it if two put it in opposite orders, each by more than any stated margin, and it's otherwise too close to tell if one is within that margin. Signs are counted likewise. A percentage is null where the mean size is within the margin. Agreement between methods doesn't show that they're right.", "quantities": [{"quantity": "the free-energy barrier at 25 °C, in kJ/mol, as the largest rise from the separate reactants, their complex or an intermediate", "methods_and_checks": ["Each cluster is a free molecule, whose name gives the bond that breaks after a dash, or as atoms 1 and 2 of its SMILES, and one step's rate isn't a film's etch rate. The functionals' values are def2-TZVPD single points by PySCF 2.15.1, in SMD water unless another continuum is named, on B3LYP-D4's structures, which a learned potential proposed, and with B3LYP-D4's vibrations. Any CCSD(T) is Psi4 1.11's DLPNO, with MP2's correction to the basis limit and ωB97M-V's solvation. The separate reactants are the cluster alone, and the etchant with its waters, each at 1 mol/L but for water, which is pure. Every method's barrier is along the path whose top is the lowest found by ωB97M-V, though it may start from a minimum beside that path, and every method's highest free energy is on that same path, which needn't be the lowest by the other methods. These calculations missed their check against measurements. ωB97M-V's barriers are 13 kJ/mol (17%) off on average for molecules in water, and order 49 of 53 clearly different pairs rightly, but its differences are about as far off as the measured ones are large. Against films' etch rates it's 27 kJ/mol (30%) off for Si, Ge and their compounds, and 44 (54%) too low for metals' oxides. It orders only 24 of 35 clear pairs of films rightly, and wrongly makes nitride faster than silica in dilute HF, and Ge slower than Si in H₂O₂."], "members": [{"member": "SiH₂(OH)–SiH₃", "note": "Associative.", "ωB97M-V": 27.2, "PBE0-D3(BJ)": 39.7, "r²SCAN-D4": 40.9, "LC-ωPBE-D3(BJ)": 44.5, "CCSD(T)": 32.7, "ωB97M-V in C-PCM": 30.3}, {"member": "SiH₂(OH)–BH₃⁻", "note": "Direct. Its record lists a doubt.", "ωB97M-V": 135.7, "PBE0-D3(BJ)": 123.0, "r²SCAN-D4": 106.4, "LC-ωPBE-D3(BJ)": 135.8, "CCSD(T)": 137.5, "ωB97M-V in C-PCM": 141.7}, {"member": "SiH₂(OH)–PH₂", "note": "Associative.", "ωB97M-V": 33.7, "PBE0-D3(BJ)": 35.2, "r²SCAN-D4": 32.8, "LC-ωPBE-D3(BJ)": 33.4, "CCSD(T)": 37.8, "ωB97M-V in C-PCM": 38.1}, {"member": "SiH₂(OH)–AsH₂", "note": "Associative.", "ωB97M-V": 34.3, "PBE0-D3(BJ)": 36.4, "r²SCAN-D4": 34.2, "LC-ωPBE-D3(BJ)": 34.0, "CCSD(T)": 39.0, "ωB97M-V in C-PCM": 39.1}, {"member": "SiH₂(OH)–SbH₂", "note": "Associative.", "ωB97M-V": 35.4, "PBE0-D3(BJ)": 37.2, "r²SCAN-D4": 34.0, "LC-ωPBE-D3(BJ)": 37.4, "CCSD(T)": 40.6, "ωB97M-V in C-PCM": 39.4}], "agreement": {"margin": 4.0, "all methods": {"on_each_member's_sign": {"agree": 5, "disagree": 0}, "on_each_pair's_order": {"agree": 4, "disagree": 3, "too_close_to_tell": 3}}, "PBE0-D3(BJ) against ωB97M-V": {"on_each_member's_sign": {"agree": 5, "disagree": 0}, "on_each_pair's_order": {"agree": 4, "disagree": 1, "too_close_to_tell": 5}, "mean_difference": 1.04, "mean_absolute_difference_as_percent_of_the_mean_size": 11.5, "mean_absolute_difference_in_changes_between_members_as_percent_of_their_mean_size": 23.3}, "r²SCAN-D4 against ωB97M-V": {"on_each_member's_sign": {"agree": 5, "disagree": 0}, "on_each_pair's_order": {"agree": 4, "disagree": 3, "too_close_to_tell": 3}, "mean_difference": -3.6, "mean_absolute_difference_as_percent_of_the_mean_size": 17.0, "mean_absolute_difference_in_changes_between_members_as_percent_of_their_mean_size": 39.9}, "LC-ωPBE-D3(BJ) against ωB97M-V": {"on_each_member's_sign": {"agree": 5, "disagree": 0}, "on_each_pair's_order": {"agree": 4, "disagree": 3, "too_close_to_tell": 3}, "mean_difference": 3.76, "mean_absolute_difference_as_percent_of_the_mean_size": 7.5, "mean_absolute_difference_in_changes_between_members_as_percent_of_their_mean_size": 17.1}, "CCSD(T) against ωB97M-V": {"on_each_member's_sign": {"agree": 5, "disagree": 0}, "on_each_pair's_order": {"agree": 7, "disagree": 0, "too_close_to_tell": 3}, "mean_difference": 4.26, "mean_absolute_difference_as_percent_of_the_mean_size": 8.0, "mean_absolute_difference_in_changes_between_members_as_percent_of_their_mean_size": 3.9}, "ωB97M-V in C-PCM against ωB97M-V": {"on_each_member's_sign": {"agree": 5, "disagree": 0}, "on_each_pair's_order": {"agree": 7, "disagree": 0, "too_close_to_tell": 3}, "mean_difference": 4.46, "mean_absolute_difference_as_percent_of_the_mean_size": 8.4, "mean_absolute_difference_in_changes_between_members_as_percent_of_their_mean_size": 3.0}}}, {"quantity": "the path's highest free energy above the separate reactants at 25 °C, in kJ/mol", "methods_and_checks": ["Each cluster is a free molecule, whose name gives the bond that breaks after a dash, or as atoms 1 and 2 of its SMILES, and one step's rate isn't a film's etch rate. The functionals' values are def2-TZVPD single points by PySCF 2.15.1, in SMD water unless another continuum is named, on B3LYP-D4's structures, which a learned potential proposed, and with B3LYP-D4's vibrations. Any CCSD(T) is Psi4 1.11's DLPNO, with MP2's correction to the basis limit and ωB97M-V's solvation. The separate reactants are the cluster alone, and the etchant with its waters, each at 1 mol/L but for water, which is pure. Every method's barrier is along the path whose top is the lowest found by ωB97M-V, though it may start from a minimum beside that path, and every method's highest free energy is on that same path, which needn't be the lowest by the other methods. These calculations missed their check against measurements. ωB97M-V's barriers are 13 kJ/mol (17%) off on average for molecules in water, and order 49 of 53 clearly different pairs rightly, but its differences are about as far off as the measured ones are large. Against films' etch rates it's 27 kJ/mol (30%) off for Si, Ge and their compounds, and 44 (54%) too low for metals' oxides. It orders only 24 of 35 clear pairs of films rightly, and wrongly makes nitride faster than silica in dilute HF, and Ge slower than Si in H₂O₂."], "members": [{"member": "SiH₂(OH)–SiH₃", "ωB97M-V": 17.8, "PBE0-D3(BJ)": 26.9, "r²SCAN-D4": 26.7, "LC-ωPBE-D3(BJ)": 39.1, "CCSD(T)": 22.7, "ωB97M-V in C-PCM": 16.2}, {"member": "SiH₂(OH)–BH₃⁻", "ωB97M-V": 135.7, "PBE0-D3(BJ)": 123.0, "r²SCAN-D4": 106.4, "LC-ωPBE-D3(BJ)": 135.8, "CCSD(T)": 137.5, "ωB97M-V in C-PCM": 141.7}, {"member": "SiH₂(OH)–PH₂", "ωB97M-V": 22.3, "PBE0-D3(BJ)": 20.5, "r²SCAN-D4": 16.7, "LC-ωPBE-D3(BJ)": 25.6, "CCSD(T)": 25.5, "ωB97M-V in C-PCM": 19.7}, {"member": "SiH₂(OH)–AsH₂", "ωB97M-V": 23.7, "PBE0-D3(BJ)": 22.6, "r²SCAN-D4": 18.5, "LC-ωPBE-D3(BJ)": 26.4, "CCSD(T)": 27.8, "ωB97M-V in C-PCM": 19.3}, {"member": "SiH₂(OH)–SbH₂", "ωB97M-V": 23.7, "PBE0-D3(BJ)": 22.8, "r²SCAN-D4": 19.8, "LC-ωPBE-D3(BJ)": 26.0, "CCSD(T)": 27.3, "ωB97M-V in C-PCM": 17.8}], "agreement": {"margin": 4.0, "all methods": {"on_each_member's_sign": {"agree": 5, "disagree": 0}, "on_each_pair's_order": {"agree": 4, "disagree": 3, "too_close_to_tell": 3}}, "PBE0-D3(BJ) against ωB97M-V": {"on_each_member's_sign": {"agree": 5, "disagree": 0}, "on_each_pair's_order": {"agree": 4, "disagree": 3, "too_close_to_tell": 3}, "mean_difference": -1.48, "mean_absolute_difference_as_percent_of_the_mean_size": 11.5, "mean_absolute_difference_in_changes_between_members_as_percent_of_their_mean_size": 18.8}, "r²SCAN-D4 against ωB97M-V": {"on_each_member's_sign": {"agree": 5, "disagree": 0}, "on_each_pair's_order": {"agree": 4, "disagree": 3, "too_close_to_tell": 3}, "mean_difference": -7.02, "mean_absolute_difference_as_percent_of_the_mean_size": 23.7, "mean_absolute_difference_in_changes_between_members_as_percent_of_their_mean_size": 32.9}, "LC-ωPBE-D3(BJ) against ωB97M-V": {"on_each_member's_sign": {"agree": 5, "disagree": 0}, "on_each_pair's_order": {"agree": 4, "disagree": 3, "too_close_to_tell": 3}, "mean_difference": 5.94, "mean_absolute_difference_as_percent_of_the_mean_size": 13.3, "mean_absolute_difference_in_changes_between_members_as_percent_of_their_mean_size": 18.3}, "CCSD(T) against ωB97M-V": {"on_each_member's_sign": {"agree": 5, "disagree": 0}, "on_each_pair's_order": {"agree": 6, "disagree": 0, "too_close_to_tell": 4}, "mean_difference": 3.52, "mean_absolute_difference_as_percent_of_the_mean_size": 7.9, "mean_absolute_difference_in_changes_between_members_as_percent_of_their_mean_size": 3.0}, "ωB97M-V in C-PCM against ωB97M-V": {"on_each_member's_sign": {"agree": 5, "disagree": 0}, "on_each_pair's_order": {"agree": 4, "disagree": 0, "too_close_to_tell": 6}, "mean_difference": -1.7, "mean_absolute_difference_as_percent_of_the_mean_size": 9.2, "mean_absolute_difference_in_changes_between_members_as_percent_of_their_mean_size": 11.2}}}]}